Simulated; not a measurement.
{"formula": "Ta2O3(SeO3)2", "space_group": "P2_1/c", "property": "effective masses", "method": {"name": "r²SCAN without spin–orbit coupling or phonons, as the bare bands' conductivity masses, averaged over each edge's carriers at 300 K", "program": "The DFT code and BoltzTraP2 26.3.1"}, "notes": ["A carrier's mass is the harmonic mean over directions.", "The distance to the next band is the least at one k-point, among the states within 0.1 eV of the edge.", "Spin–orbit coupling on its heavy atoms can change the masses markedly.", "Coordinates of k are in the reciprocal axes of the conventional cell.", "The remaining notes are on the crystal's structure and ground state.", "In a wide-gap oxide of Ti, V, Nb, Ta, Mo or W, the gap in r²SCAN is typically 0 to 15% below the measured edge of absorption, by our tests."], "caution": "Some of these results are doubtful; see the notes after them.", "values": {"electron_mass_mₑ": 5.4, "electron_masses_by_direction_mₑ": {"along a": 3.5, "along b": 5.6, "normal to the ab plane": 10}, "electron_density_of_states_mass_mₑ": 9.8, "effective_density_of_conduction_states_at_300_K_per_cm3": 7.6e+20, "conduction_bottom_at": "near k = (0.39, 0.23, −0.61)", "distance_to_the_next_conduction_band_eV": 0.0, "hole_mass_mₑ": 11, "hole_masses_by_direction_mₑ": {"along [10−1]": 9.5, "at 22° from the normal to the bc plane": 11, "along b": 13}, "hole_density_of_states_mass_mₑ": 16, "effective_density_of_valence_states_at_300_K_per_cm3": 1.6e+21, "valence_top_at": "near k = (0.11, 0.42, −0.41)", "distance_to_the_next_valence_band_eV": 0.0}, "structure": {"cell": {"a": 7.194, "b": 7.455, "c": 14.436, "beta": 103.2}, "sites": [["Ta", "4e", 0.0529, 0.2032, 0.9317], ["Ta", "4e", 0.3712, 0.0035, 0.6011], ["Se", "4e", 0.1443, 0.6169, 0.8114], ["Se", "4e", 0.443, 0.0674, 0.8367], ["O", "2a", 0, 0, 0], ["O", "2d", 0.5, 0, 0.5], ["O", "4e", 0.0952, 0.5863, 0.6916], ["O", "4e", 0.1201, 0.0972, 0.3474], ["O", "4e", 0.1667, 0.6631, 0.0552], ["O", "4e", 0.2175, 0.1989, 0.5433], ["O", "4e", 0.2842, 0.0601, 0.9066], ["O", "4e", 0.2914, 0.0481, 0.726], ["O", "4e", 0.3861, 0.6433, 0.8283], ["O", "4e", 0.4833, 0.21, 0.3338]], "relaxed_in": "r²SCAN", "starting_structure": "a guess, made by putting other elements into another crystal's structure, and relaxing or resizing it with learned potentials"}, "ground_state": {"method": "r²SCAN", "program": "dft", "energy_above_hull_meV_per_atom": 0, "magnetic_order": "none"}, "notes_on_the_results": {"on_the_method": {"known_error": "We have no test on bands as narrow as its electrons' and holes', whose masses depend strongly on the functional, and whose real carriers often hop as small polarons."}}, "run_times": {"this_property": ["r²SCAN single point with band energies, 7 runs (52 atoms, 18 k-points): from 10 s (bands at 2 k-points) to 2.9 min (bands at 320 k-points) on 16 vCPUs (AMD EPYC), summing to 9.4 min.", "BoltzTraP2, band interpolation and Boltzmann transport (52 atoms, 16 bands, 446 irreducible k-points): 12 s on 4 vCPUs (AMD EPYC).", "Together these used 2.5 vCPU-hours."]}}